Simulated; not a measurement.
{"formula": "Y2GeS5", "space_group": "P2_1/c", "property": "band gap", "method": {"name": "HSE06, without phonons or spin–orbit coupling, but for the values that name the coupling", "program": "dft", "known_error": "In our tests on 150 semiconductors to which it gave 1 to 4 eV, HSE06 missed the measured gap by 0.3 eV on average, and was up to about 1 eV too narrow in ionic ones."}, "notes": ["Coordinates of k are in the reciprocal axes of the conventional cell."], "values": {"band_gap_eV": 2.87, "gap_type": "indirect", "valence_top_at": "Γ", "conduction_bottom_at": "zone-boundary point k = (0.5, 0, 0)", "least_direct_gap_eV": 3.01, "least_direct_gap_at": "zone-boundary point k = (0.5, 0, 0)", "band_gap_with_spin_orbit_eV": 2.86}, "structure": {"cell": {"a": 7.361, "b": 12.427, "c": 7.683, "beta": 101.62}, "sites": [["Y", "4e", 0.1547, 0.171, 0.1404], ["Y", "4e", 0.2373, 0.5906, 0.039], ["Ge", "4e", 0.345, 0.6154, 0.5883], ["S", "4e", 0.1345, 0.1192, 0.5055], ["S", "4e", 0.1354, 0.7106, 0.6985], ["S", "4e", 0.162, 0.528, 0.3717], ["S", "4e", 0.4161, 0.0137, 0.2845], ["S", "4e", 0.4465, 0.2337, 0.9525]], "relaxed_in": "r²SCAN", "starting_structure": "a guess, made by putting other elements into another crystal's structure, and relaxing or resizing it with learned potentials"}, "ground_state": {"method": "r²SCAN", "program": "dft", "energy_above_hull_meV_per_atom": 45, "band_gap_eV": 2.28, "magnetic_order": "none"}, "notes_on_the_results": {"notes": ["The gap with spin–orbit coupling is HSE06's, less the 0.01 eV that the coupling takes from the gap in r²SCAN on this structure."]}, "run_times": {"this_property": ["HSE06 single point with band energies (32 atoms, 12 k-points, bands at 8 k-points): 39 s on 32 vCPUs (AMD EPYC).", "r²SCAN+SOC single point with band energies (32 atoms, 12 k-points, with a search for the band edges over many further k-points): 36 s on 16 vCPUs (AMD EPYC).", "Together these used 30 vCPU-minutes.", "Of these, the runs added for a study of the band edges with spin–orbit coupling (methods run: r²SCAN+SOC) used 9.6 vCPU-minutes.", "A calculation may also rest on runs that weren't added for it."]}}